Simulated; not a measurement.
{"material": "amorphous Si₇₂Sc₂₈ oxynitride with 28% N", "family": "silicate, aluminate and oxynitride glasses", "design": {"Al": 0, "Mg": 0, "Sr": 0, "La": 0, "Y": 0, "Sc": 28, "Ta": 0, "Ti": 0, "nitrogen": 28}, "nominal_atomic_percent": {"Si": 27.36, "Sc": 10.64, "O": 44.64, "N": 17.36}, "method": "One small cell of this glass, which a learned potential quenched from the melt. r²SCAN in the DFT code relaxed the atoms without spin, in a cell whose volume the potential had set, and HSE06 was run on the result. A gap lies between a cell's highest filled and lowest empty levels at Γ, so tail and defect states count. The formation energy is from the elements' crystals and O₂ and N₂ molecules, with no correction. The quench is many orders of magnitude faster than any real melt's, and the glass has no hydrogen or pores, so a deposited film may be denser or lighter. This composition may crystallise, unmix or lose nitrogen when it is really melted.", "check_against_measurements": "None of these values has been checked against measurements.", "atoms_in_the_cell": {"N": 13, "O": 36, "Sc": 9, "Si": 21}, "shows_crystalline_order": false, "formation_energy_ev_per_atom": -2.577, "r2scan_gap_ev": 3.353, "hse06_gap_ev": 4.427, "relaxation": {"converged": true, "steps": 8, "energy_change_ev": -0.121, "largest_force_left_ev_per_angstrom": 0.047}, "structure_from_the_learned_potential": {"cubic_cell_side_angstrom": 10.023, "positions_angstrom": {"N": [[4.581, 7.942, 1.828], [1.806, 0.641, 8.158], [5.901, 4.997, 7.596], [8.213, 4.463, 9.242], [9.511, 0.788, 3.088], [3.079, 6.036, 3.197], [3.662, 3.535, 1.756], [2.75, 9.127, 9.978], [1.491, 1.642, 1.011], [3.703, 3.725, 4.626], [1.939, 6.017, 7.476], [1.919, 8.582, 2.996], [4.373, 8.633, 4.483]], "O": [[7.346, 2.444, 5.288], [9.843, 2.371, 8.362], [4.059, 8.795, 7.357], [0.206, 1.366, 5.857], [9.314, 9.842, 7.792], [0.393, 6.19, 2.176], [9.533, 0.069, 0.394], [7.44, 5.965, 1.746], [5.692, 5.014, 3.358], [9.571, 6.956, 6.444], [7.127, 7.944, 6.455], [9.079, 8.76, 4.711], [0.915, 5.473, 4.804], [6.86, 9.676, 3.634], [0.157, 7.921, 9.364], [3.295, 4.208, 9.026], [9.879, 4.402, 6.895], [4.857, 1.28, 3.871], [7.543, 8.5, 9.463], [5.887, 0.422, 6.074], [2.943, 1.033, 5.643], [8.55, 8.407, 2.113], [2.634, 6.596, 0.001], [8.351, 4.182, 3.318], [5.133, 7.429, 9.503], [4.321, 6.6, 6.189], [3.755, 1.724, 9.609], [5.719, 3.544, 9.923], [6.973, 2.398, 7.909], [1.169, 3.915, 2.702], [2.03, 8.387, 5.952], [0.726, 4.648, 9.517], [7.732, 6.477, 4.418], [9.021, 2.666, 1.215], [4.786, 2.539, 6.726], [2.303, 1.737, 3.458]], "Sc": [[1.788, 8.331, 8.124], [3.824, 0.825, 7.409], [0.604, 8.104, 1.501], [6.629, 7.725, 1.086], [9.052, 4.631, 1.21], [9.054, 2.537, 4.412], [5.847, 7.057, 7.632], [4.153, 4.599, 6.63], [1.369, 9.915, 4.508]], "Si": [[3.559, 2.054, 4.522], [4.111, 4.623, 3.235], [9.582, 3.958, 8.454], [9.009, 9.074, 9.206], [8.344, 7.511, 5.531], [9.817, 1.316, 1.43], [4.159, 3.283, 0.111], [5.51, 9.946, 4.503], [3.649, 8.063, 5.93], [3.466, 7.835, 3.101], [2.18, 2.726, 2.152], [0.291, 1.112, 7.477], [7.27, 5.402, 3.291], [2.127, 5.388, 9.025], [6.348, 2.018, 6.459], [1.426, 5.51, 3.254], [0.644, 5.757, 6.391], [3.794, 7.84, 0.337], [6.721, 3.927, 8.629], [8.461, 9.458, 3.341], [2.356, 0.747, 9.818]]}}, "structure_relaxed_by_dft": {"cubic_cell_side_angstrom": 10.023, "positions_angstrom": {"N": [[4.606, 7.928, 1.837], [1.777, 0.611, 8.167], [5.94, 5.01, 7.591], [8.225, 4.479, 9.234], [9.482, 0.786, 3.072], [3.088, 6.04, 3.194], [3.657, 3.541, 1.735], [2.765, 9.133, 9.993], [1.471, 1.646, 1.002], [3.705, 3.722, 4.611], [1.906, 6.057, 7.49], [1.929, 8.572, 2.981], [4.348, 8.637, 4.506]], "O": [[7.344, 2.405, 5.29], [9.845, 2.368, 8.384], [4.033, 8.827, 7.363], [0.186, 1.374, 5.861], [9.256, 9.875, 7.8], [0.412, 6.179, 2.17], [9.47, 0.096, 0.399], [7.454, 5.94, 1.732], [5.691, 5.018, 3.335], [9.541, 6.923, 6.415], [7.14, 7.959, 6.435], [9.097, 8.747, 4.684], [0.945, 5.484, 4.807], [6.855, 9.66, 3.677], [0.152, 7.971, 9.386], [3.33, 4.242, 8.986], [9.9, 4.395, 6.905], [4.881, 1.276, 3.901], [7.535, 8.48, 9.441], [5.861, 0.42, 6.119], [2.94, 1.046, 5.641], [8.505, 8.42, 2.101], [2.625, 6.618, 10.009], [8.348, 4.177, 3.339], [5.13, 7.422, 9.493], [4.304, 6.609, 6.224], [3.737, 1.74, 9.599], [5.718, 3.54, 9.904], [7.016, 2.415, 7.897], [1.195, 3.901, 2.727], [2.019, 8.394, 5.941], [0.755, 4.623, 9.523], [7.715, 6.493, 4.376], [9.014, 2.68, 1.221], [4.806, 2.555, 6.741], [2.35, 1.696, 3.425]], "Sc": [[1.805, 8.319, 8.186], [3.811, 0.84, 7.389], [0.582, 8.093, 1.519], [6.64, 7.7, 1.062], [9.063, 4.622, 1.209], [9.039, 2.525, 4.43], [5.868, 7.063, 7.625], [4.204, 4.613, 6.647], [1.369, 9.864, 4.502]], "Si": [[3.573, 2.052, 4.508], [4.118, 4.618, 3.227], [9.603, 3.958, 8.462], [8.988, 9.095, 9.207], [8.333, 7.506, 5.504], [9.797, 1.326, 1.415], [4.158, 3.292, 0.095], [5.504, 9.932, 4.539], [3.637, 8.072, 5.956], [3.49, 7.833, 3.112], [2.191, 2.712, 2.145], [0.267, 1.11, 7.477], [7.271, 5.391, 3.279], [2.134, 5.397, 9.017], [6.348, 2.001, 6.479], [1.439, 5.499, 3.258], [0.639, 5.756, 6.387], [3.813, 7.838, 0.348], [6.735, 3.926, 8.627], [8.441, 9.455, 3.341], [2.352, 0.749, 9.817]]}}, "run_times": ["a learned potential's quench at 7 K/ps in LAMMPS, 4 melts to a run, 4 runs (400 atoms): 3,137 to 3,172 s each on 4 vCPUs (Intel Xeon).", "a learned potential's quench of 6 small cells in LAMMPS (79 atoms): 176 s on 4 vCPUs (Intel Xeon).", "r²SCAN relaxation, 6 runs (79 atoms): 30 to 69 s each on 16 vCPUs (Intel Xeon).", "r²SCAN single point, 6 runs (79 atoms): 5 to 13 s each on 16 vCPUs (AMD EPYC, Intel Xeon).", "HSE06 single point, 6 runs (79 atoms): 11 to 38 s each on 16 vCPUs (AMD EPYC, Intel Xeon)."]}